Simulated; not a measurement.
{"formula": "Ru2Sb2O7", "space_group": "Fd-3m", "property": "elastic stiffness", "method": {"name": "r²SCAN, from the stresses under strains of about 1% with the atoms relaxed, at 0 K", "program": "dft", "known_error": "In our tests of r²SCAN on semiconductors and insulators without moments, the bulk modulus was typically 6% from the measured one (167 crystals), and the shear modulus 4%, mostly too high (57). The strained cells have tetrahedra with Blöchl's correction."}, "notes": ["The constants are the independent ones, in Voigt's notation.", "The first three moduli are a polycrystal's, as Hill's means of Reuss's and Voigt's bounds, and they give the sound speeds and the Debye temperature. The hydrostatic bulk modulus is a single crystal's, in the limit of zero pressure. The minimum conductivity is Cahill's estimate of what vibrations alone would carry in the same solid fully disordered, at high temperature, and isn't the crystal's.", "An elastically stable crystal can still have unstable vibrations.", "The values leave out spin–orbit coupling."], "caution": "The crystal's structure or ground state is in some doubt; see the notes after the results.", "structure": {"origin_choice": 2, "cell": {"a": 10.075}, "sites": [["Ru", "16c", 0, 0, 0], ["Sb", "16d", 0.5, 0.5, 0.5], ["O", "8b", 0.375, 0.375, 0.375], ["O", "48f", 0.3368, 0.125, 0.125]], "relaxed_in": "r²SCAN", "starting_structure": "a guess, made by putting other elements into another crystal's structure, and relaxing or resizing it with learned potentials"}, "values": {"bulk_modulus_GPa": 181, "shear_modulus_GPa": 118, "young_modulus_GPa": 290, "poisson_ratio": 0.23, "elastically_stable": true, "elastic_constants_GPa": {"C11": 342, "C12": 99.7, "C44": 115}, "density_g_per_cm3": 7.24, "hydrostatic_bulk_modulus_GPa": 181, "bulk_modulus_bounds_GPa": [181, 181], "shear_modulus_bounds_GPa": [118, 118], "universal_anisotropy_index": 0.0, "bulk_over_shear_modulus": 1.54, "young_moduli_along_x_y_z_GPa": [297, 297, 297], "linear_compressibilities_along_x_y_z_per_TPa": [1.85, 1.85, 1.85], "longitudinal_sound_speed_km_per_s": 6.82, "transverse_sound_speed_km_per_s": 4.03, "mean_sound_speed_km_per_s": 4.46, "debye_temperature_K": 587, "minimum_lattice_thermal_conductivity_W_per_m_K": 1.6}, "ground_state": {"method": "r²SCAN", "program": "dft", "energy_above_hull_meV_per_atom": 147, "magnetic_order": "none"}, "notes_on_the_results": {"notes": ["The remaining notes are on the crystal's structure and ground state.", "In r²SCAN, a gap as narrow as this crystal's is often half the real one, or less."]}, "run_times": {"this_property": ["r²SCAN relaxation in a fixed cell for the elastic constants, 2 runs (22 atoms, 10×10×10 k-mesh, 4 steps): 27 to 33 s each on 16 vCPUs (AMD EPYC)."]}}